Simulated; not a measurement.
{"title": "Diffusion of Br through IrSi, as an interstitial", "series": ["Br in silicides, between the sites", "Light impurities in IrSi, between the sites"], "method": "Plane-wave PAW DFT in VASP 6.6.1, in a neutral periodic cell of the ideal crystal, of fixed size, with no spin–orbit coupling. The supercells have no spin, though PBEsol tested the guest's main structures for a moment. The learned potentials PET-OMat-S 1.0 and PET-MAD-S 1.6 proposed structures and shaped the optimiser's steps, and give none of the values. r²SCAN relaxed them with quicker settings: a coarse 2×2×2 k-mesh, a smearing of 0.2 eV, a cutoff of 400 eV, and softer PAW datasets, some with fewer semicore shells. Those also gave the guest's force constants, by central differences with the host held still. Its final energies are single points at 500 eV, with the recommended or harder datasets, on a 5×5×5 mesh in the coarse mesh's density (Harris's energy), extrapolated from a smearing of 0.1 eV to none. For those each structure was given any symmetry that it had within 0.1 Å, and stretched to those datasets' lattice, which was relaxed at 800 eV. r²SCAN+rVV10, PBEsol and RPBE gave single points at those structures on the coarse mesh, stretched to each one's own lattice (for r²SCAN+rVV10 only to first order, by the pressure), and take r²SCAN's correction for the mesh and its force constants. Each relaxed its own gases and elements.", "search": "Between them the potentials found 63 forms and tried 251 paths. r²SCAN's runs on those that could matter numbered 101 for single points, 6 for relaxations and 8 for searches for saddles. Each new saddle that converged was followed down to its ends. Twenty random cases were searched again, harder and from another seed but with the same potentials. They gave no path that was over 0.02 eV (1%) lower. The guest may push out a host atom that stays near, but the crystal has no other defect. In a real film, grain boundaries are often much faster than the lattice.", "definitions": "A migration barrier is the highest saddle of the lowest path found on which the guest can travel without end in those directions, over its lowest form. Directions are on the conventional cell's three axes. The diffusivity is a lone interstitial's, from harmonic transition-state theory for each hop found, summed over the crystal's network of them. It counts only the guest's own vibrations, and leaves out the host's, tunnelling, recrossing, expansion, melting and changes of phase. The theory fails where a barrier is under a few kT, and an error of 0.1 eV is 0.75 decades at 400 °C. The activation energy and D₀ are those of the tangent to ln D against 1/kT. The permeability is the interstitials' steady flux times a film's thickness, with 1 bar of each named gas on one side and no guest on the other. It assumes a dilute solution, surfaces in equilibrium with the gases, and that no compound of the guest forms, so under a reactive gas it's only a coefficient, to be scaled down to the guest's real activity. A relaxation volume is the defect's swelling of the crystal at a fixed shape: the rise in the cell's pressure times its volume, over the bulk modulus for an even scaling of the perfect crystal. A free crystal's can differ much where the crystal is anisotropic or its atoms shift under pressure, and a small one even in sign. The strain energy is roughly what the even swelling would release, and hasn't been taken off.", "known_errors": "We found no sound measurement for this sort of guest and host, so these values are unchecked. In tests, a still finer mesh moved barriers by up to 0.04 eV (3%) in eight cases, harder datasets at 600 eV by up to 0.01 eV (1%) in six, and a self-consistent density by as much in five. The fine mesh's own correction can be 0.2 eV (about 10%), so the path that the coarse one chose may not be quite the lowest. The cell's size wasn't tested. Relaxation volumes come from the coarse mesh, and were up to 12% off for five interstitials, and probably about 20% for copper's vacancy, though one doubtful test gave 50%. A hop that seemed to lie well under the highest had only one single point, which can miss its top.", "doubts": ["Some of these results are doubtful; see the notes after them."], "host": {"name": "IrSi", "structure": "MnP type", "space_group": "Pnma (62)", "r²SCAN lattice constants, Å": [5.548, 3.262, 6.273], "r²SCAN bulk modulus, under a uniform stretch with no relaxation, GPa": 263, "supercell": "96 sites, about 12 Å or more from their images", "formation energy, eV per atom": {"r²SCAN": -0.74, "r²SCAN+rVV10": -0.74, "PBEsol": -0.74, "RPBE": -0.68}, "r²SCAN mean Bader charges, e": {"Ir": -1.24, "Si": 1.24}}, "traps": "In r²SCAN, the Ir vacancy binds this guest by 3.41 eV. In r²SCAN, the Si vacancy binds this guest by 5.29 eV. With vacancies in equilibrium, r²SCAN has at most about 10^-13 of the guests as interstitials at 400 °C. So a measured diffusivity would be that much lower, unless the guest moves faster with vacancies, which wasn't calculated. Such traps lower the effective diffusivity, but not the steady permeation by interstitials.", "values": {"migration barrier along [0 1 0], eV": {"static": {"r²SCAN": 1.53, "r²SCAN+rVV10": 1.54, "PBEsol": 1.32, "RPBE": 1.34}, "with zero-point energies": {"r²SCAN": 1.52, "r²SCAN+rVV10": 1.53, "PBEsol": 1.32, "RPBE": 1.34}}, "migration barrier within the (0 0 1) plane, eV": {"static": {"r²SCAN": 1.55, "r²SCAN+rVV10": 1.61, "PBEsol": 1.69, "RPBE": 1.53}, "with zero-point energies": {"r²SCAN": 1.55, "r²SCAN+rVV10": 1.61, "PBEsol": 1.69, "RPBE": 1.53}}, "migration barrier in all three dimensions, eV": {"static": {"r²SCAN": 1.65, "r²SCAN+rVV10": 1.63, "PBEsol": 1.69, "RPBE": 1.53}, "with zero-point energies": {"r²SCAN": 1.64, "r²SCAN+rVV10": 1.62, "PBEsol": 1.69, "RPBE": 1.53}}, "agreement": "r²SCAN, r²SCAN+rVV10, PBEsol and RPBE put the lowest static barrier from 1.32 to 1.54 eV, a spread of 14% of r²SCAN's value.", "diffusivity in the fastest direction": {"direction, in r²SCAN at 400 °C": "along [0 1 0]", "log₁₀ D, with D in m²/s": {"100 °C": {"r²SCAN": -27.8, "r²SCAN+rVV10": -27.9, "PBEsol": -24.8, "RPBE": -25.2}, "400 °C": {"r²SCAN": -18.7, "r²SCAN+rVV10": -18.7, "PBEsol": -16.9, "RPBE": -17.1}, "800 °C": {"r²SCAN": -14.5, "r²SCAN+rVV10": -14.5, "PBEsol": -13.2, "RPBE": -13.4}}, "activation energy at 400 °C, eV": {"r²SCAN": 1.51, "r²SCAN+rVV10": 1.53, "PBEsol": 1.32, "RPBE": 1.33}, "log₁₀ D₀ at 400 °C, with D₀ in m²/s": {"r²SCAN": -7.4, "r²SCAN+rVV10": -7.3, "PBEsol": -7.0, "RPBE": -7.2}}, "diffusivity in the slowest direction": {"direction, in r²SCAN at 400 °C": "along [0 0 1]", "log₁₀ D, with D in m²/s": {"100 °C": {"r²SCAN": -29.2, "r²SCAN+rVV10": -29.0, "PBEsol": -29.8, "RPBE": -27.5}, "400 °C": {"r²SCAN": -19.4, "r²SCAN+rVV10": -19.4, "PBEsol": -19.7, "RPBE": -18.4}, "800 °C": {"r²SCAN": -15.0, "r²SCAN+rVV10": -15.0, "PBEsol": -15.1, "RPBE": -14.3}}, "activation energy at 400 °C, eV": {"r²SCAN": 1.61, "r²SCAN+rVV10": 1.59, "PBEsol": 1.66, "RPBE": 1.49}, "log₁₀ D₀ at 400 °C, with D₀ in m²/s": {"r²SCAN": -7.4, "r²SCAN+rVV10": -7.5, "PBEsol": -7.3, "RPBE": -7.3}}, "log₁₀ of the permeability in the fastest direction, in atoms m⁻¹ s⁻¹": {"under Br₂": {"100 °C": {"r²SCAN": -82.4, "r²SCAN+rVV10": -81.4, "PBEsol": -76.3, "RPBE": -79.2}, "400 °C": {"r²SCAN": -38.0, "r²SCAN+rVV10": -37.4, "PBEsol": -34.6, "RPBE": -36.2}, "800 °C": {"r²SCAN": -17.3, "r²SCAN+rVV10": -16.9, "PBEsol": -15.1, "RPBE": -16.2}}, "under HBr and H₂": {"100 °C": {"r²SCAN": -90.1, "r²SCAN+rVV10": -89.0, "PBEsol": -83.8, "RPBE": -86.0}, "400 °C": {"r²SCAN": -42.4, "r²SCAN+rVV10": -41.8, "PBEsol": -38.9, "RPBE": -40.2}, "800 °C": {"r²SCAN": -20.2, "r²SCAN+rVV10": -19.8, "PBEsol": -18.0, "RPBE": -18.8}}}}, "the lowest form, in r²SCAN": {"form": "The guest is on a site of Si, 0.14 Å from its centre. Site with no atom of its own within 0.7 Å: Si (2.6 Å from the guest). An atom of Si (3.2 Å from the guest) lies off the sites, or shares one. An atom of Si (3.7 Å from the guest) lies off the sites, or shares one.", "guest's nearest atoms' distances, Å": {"Ir": [2.52, 2.59, 2.6, 2.66, 2.69, 2.77], "Si": [2.88, 3.15, 3.25]}, "guest's Bader charge, e": -0.17, "guest's Bader volume, Å³": 16.9, "quanta of the guest's vibrations, meV": [20, 21, 24], "relaxation volume, Å³": 23.8, "strain energy of the fixed cell, eV": 0.34, "atoms around the guest (x y z from it, Å)": "Ir 0.94 -1.85 1.43; Ir -1.85 -0.15 -1.81; Ir 0.92 1.76 1.68; Ir 0.99 -0.34 -2.44; Ir -1.91 1.65 0.95; Ir -1.87 -1.85 0.88; Si 2.01 -1.89 -0.82; Si 2.40 1.37 -1.52; Si -0.33 3.23 0.04; Si -0.12 -3.43 -0.03; Si 2.62 -0.11 2.31"}, "the highest saddle for travel along [0 1 0], in r²SCAN": {"on a hop in which": "the guest moves 1.7 Å, an atom of Si moves 1.41 Å and an atom of Si moves 1.35 Å", "form": "The guest lies 1.39 Å from the nearest site, which is one of Si. Sites with no atom of their own within 0.7 Å: Si (1.4 Å from the guest), Si (1.5 Å from the guest). An atom of Si (2.3 Å from the guest) lies off the sites, or shares one. An atom of Si (2.6 Å from the guest) lies off the sites, or shares one.", "guest's nearest atoms' distances, Å": {"Si": [2.31, 2.6, 2.65, 2.96], "Ir": [2.37, 2.64, 2.84, 2.97]}, "guest's Bader charge, e": -0.48, "guest's Bader volume, Å³": 17.2, "quanta of the guest's vibrations across the path, meV": [20, 29], "relaxation volume, Å³": 26.7, "strain energy of the fixed cell, eV": 0.43, "atoms around the guest (x y z from it, Å)": "Si 2.23 -0.52 0.31; Ir 0.29 1.50 1.82; Si -0.91 1.04 -2.20; Ir 0.24 -0.99 -2.44; Si -0.83 -2.41 -0.73; Ir 0.21 -2.36 1.56; Si -1.52 -0.55 2.47; Ir -2.49 1.19 1.10; Si 1.28 2.79 0.01; Ir -2.49 -0.78 -1.76; Ir -2.53 -2.17 0.98"}, "the highest saddle for travel within the (0 0 1) plane, in r²SCAN": {"on a hop in which": "the guest moves 1.7 Å", "form": "The guest lies 1.68 Å from the nearest site, which is one of Ir. Site with no atom of its own within 0.7 Å: Si (1.9 Å from the guest). An atom of Si (3.0 Å from the guest) lies off the sites, or shares one.", "guest's nearest atoms' distances, Å": {"Ir": [2.29, 2.34, 2.49], "Si": [2.54, 2.79, 2.81]}, "guest's Bader charge, e": -0.34, "guest's Bader volume, Å³": 16.6, "quanta of the guest's vibrations across the path, meV": [25, 41], "relaxation volume, Å³": 28.5, "strain energy of the fixed cell, eV": 0.49, "atoms around the guest (x y z from it, Å)": "Ir -0.36 2.24 -0.36; Ir -0.29 -2.26 -0.50; Ir -0.36 -0.05 2.46; Si -2.48 -0.02 0.55; Si 1.58 -1.85 1.38; Si 1.59 1.77 1.48; Si 0.79 -1.38 -2.54; Ir 2.46 1.87 -0.79; Ir 2.53 -1.83 -0.88; Si -1.30 1.72 -2.51; Si 3.39 0.00 0.47"}, "the highest saddle for travel in all three dimensions, in r²SCAN": {"on a hop in which": "the guest moves 1.96 Å, an atom of Si moves 1.36 Å and an atom of Si moves 1.36 Å", "form": "The guest lies 1.35 Å from the nearest site, which is one of Si. Sites with no atom of their own within 0.7 Å: Si (1.4 Å from the guest), Si (1.4 Å from the guest). An atom of Si (2.4 Å from the guest) lies off the sites, or shares one. An atom of Si (2.4 Å from the guest) lies off the sites, or shares one.", "guest's nearest atoms' distances, Å": {"Si": [2.43, 2.43, 2.8, 2.8], "Ir": [2.49, 2.49]}, "guest's Bader charge, e": -0.44, "guest's Bader volume, Å³": 17.7, "quanta of the guest's vibrations across the path, meV": [20, 30], "relaxation volume, Å³": 23.2, "strain energy of the fixed cell, eV": 0.32, "atoms around the guest (x y z from it, Å)": "Si -1.24 -0.81 1.93; Si 1.24 0.81 -1.93; Ir 0.05 -1.26 -2.14; Ir -0.05 1.26 2.14; Si -1.03 2.58 0.34; Si 1.03 -2.58 -0.34; Ir 2.73 0.94 1.40; Ir -2.73 -0.94 -1.40; Ir -2.75 1.01 1.42; Ir 2.75 -1.01 -1.42; Si -1.76 0.79 -2.73; Si 1.76 -0.79 2.73; Ir -0.05 2.73 -1.95; Ir 0.05 -2.73 1.95"}, "path": {"about": "These hops can be repeated without end, with any steps between forms that differ by under 0.35 Å, which are taken to have no barrier and aren't listed. Energies here are r²SCAN's with the quicker settings, which can be 0.1 eV or more off, over form A, which is the lowest. A form with no energy wasn't fully relaxed in DFT, and its shape may be a learned potential's.", "forms": {"A": {"energy, eV": 0.0, "form": "The guest is on a site of Si, 0.14 Å from its centre. Site with no atom of its own within 0.7 Å: Si (2.6 Å from the guest). An atom of Si (3.2 Å from the guest) lies off the sites, or shares one. An atom of Si (3.7 Å from the guest) lies off the sites, or shares one.", "guest's nearest atoms' distances, Å": {"Ir": [2.52, 2.59, 2.6, 2.66, 2.69, 2.77], "Si": [2.88, 3.15, 3.25]}}, "B": {"energy, eV": null, "form": "The guest is on a site of Si, 0.21 Å from its centre. An atom of Si (4.4 Å from the guest) lies off the sites, or shares one.", "guest's nearest atoms' distances, Å": {"Ir": [2.55, 2.58, 2.6, 2.61, 2.68, 2.76], "Si": [2.79, 2.95, 3.28]}}, "C": {"energy, eV": null, "form": "The guest lies 1.1 Å from the nearest site, which is one of Si. Site with no atom of its own within 0.7 Å: Si (1.1 Å from the guest). An atom of Si (2.3 Å from the guest) lies off the sites, or shares one.", "guest's nearest atoms' distances, Å": {"Si": [2.28, 2.92], "Ir": [2.35, 2.36, 2.36]}}, "D": {"energy, eV": null, "form": "The guest lies 0.7 Å from the nearest site, which is one of Si. Site with no atom of its own within 0.7 Å: Si (0.7 Å from the guest). An atom of Si (2.3 Å from the guest) lies off the sites, or shares one.", "guest's nearest atoms' distances, Å": {"Si": [2.34, 2.97, 3.03], "Ir": [2.35, 2.44, 2.68, 2.75]}}, "E": {"energy, eV": null, "form": "The guest lies 0.71 Å from the nearest site, which is one of Si. Site with no atom of its own within 0.7 Å: Si (0.7 Å from the guest). An atom of Si (2.4 Å from the guest) lies off the sites, or shares one.", "guest's nearest atoms' distances, Å": {"Si": [2.36, 2.67, 2.92, 2.99, 3.03], "Ir": [2.42, 2.42, 2.71, 2.88]}}, "F": {"energy, eV": null, "form": "The guest lies 0.77 Å from the nearest site, which is one of Si. Site with no atom of its own within 0.7 Å: Si (0.8 Å from the guest). An atom of Si (2.3 Å from the guest) lies off the sites, or shares one.", "guest's nearest atoms' distances, Å": {"Si": [2.35, 2.67, 2.87, 3.02], "Ir": [2.4, 2.42, 2.72, 2.8]}}, "G": {"energy, eV": null, "form": "The guest is on a site of Si, 0.67 Å from its centre. Site with no atom of its own within 0.7 Å: Ir (3.1 Å from the guest). An atom of Si (2.3 Å from the guest) lies off the sites, or shares one. An atom of Ir (3.5 Å from the guest) lies off the sites, or shares one.", "guest's nearest atoms' distances, Å": {"Si": [2.3, 2.64, 2.66], "Ir": [2.38, 2.41, 2.6]}}}, "hops": [{"from": "A", "to": "B", "top, eV": null, "note": "No saddle was shown to join these forms. The path is a learned potential's or a straight one, which DFT checked only by single points."}, {"from": "B", "to": "C", "top, eV": null, "note": "No saddle was shown to join these forms. The path is a learned potential's or a straight one, which DFT checked only by single points."}, {"from": "C", "to": "D", "top, eV": null, "note": "No saddle was shown to join these forms. The path is a learned potential's or a straight one, which DFT checked only by single points."}, {"from": "D", "to": "E", "top, eV": null, "note": "No saddle was shown to join these forms. The path is a learned potential's or a straight one, which DFT checked only by single points."}, {"from": "F", "to": "G", "in which": "the guest moves 1.7 Å, an atom of Si moves 1.41 Å and an atom of Si moves 1.35 Å", "top, eV": 1.53}, {"from": "G", "to": "G", "top, eV": null, "note": "No saddle was shown to join these forms. The path is a learned potential's or a straight one, which DFT checked only by single points."}, {"from": "G", "to": "F", "in which": "the guest moves 1.7 Å, an atom of Si moves 1.41 Å and an atom of Si moves 1.35 Å", "top, eV": 1.53}, {"from": "E", "to": "D", "top, eV": null, "note": "No saddle was shown to join these forms. The path is a learned potential's or a straight one, which DFT checked only by single points."}, {"from": "D", "to": "C", "top, eV": null, "note": "No saddle was shown to join these forms. The path is a learned potential's or a straight one, which DFT checked only by single points."}, {"from": "C", "to": "B", "top, eV": null, "note": "No saddle was shown to join these forms. The path is a learned potential's or a straight one, which DFT checked only by single points."}, {"from": "B", "to": "A", "top, eV": null, "note": "No saddle was shown to join these forms. The path is a learned potential's or a straight one, which DFT checked only by single points."}]}, "notes_on_the_results": {"doubts": ["In the lowest interstitial at least one of the host's atoms has left its own site, which may take a high barrier. The values assume that such an atom stays near, though it may go off altogether and leave the guest with a vacancy.", "The fixed cell holds 0.34 eV of strain with the lowest interstitial, and in a larger one its energy would probably be lower by half of that or more.", "The fixed cell holds 0.43 eV of strain with the highest saddle, and in a larger one its energy would probably be lower by half of that or more.", "The fixed cell holds 0.49 eV of strain with the highest saddle of a further direction, and in a larger one its energy would probably be lower by half of that or more.", "The fixed cell holds 0.32 eV of strain with the highest saddle of a further direction, and in a larger one its energy would probably be lower by half of that or more."]}, "run_times": ["a perfect crystal, relaxed in r²SCAN in VASP, 4 runs (1 to 8 atoms): 74 to 867 s each on 32 vCPUs (AMD EPYC, Intel Xeon).", "a perfect crystal, relaxed in PBEsol in VASP, 3 runs (1 to 8 atoms): 35 to 683 s each on 32 vCPUs (AMD EPYC).", "a perfect crystal, relaxed in RPBE in VASP, 3 runs (1 to 8 atoms): 33 to 605 s each on 32 vCPUs (AMD EPYC, Intel Xeon).", "a perfect crystal, relaxed in r²SCAN+rVV10 in VASP, 3 runs (1 to 8 atoms): 77 to 1,125 s each on 32 vCPUs (AMD EPYC).", "a reference gas, relaxed in r²SCAN in VASP, with its vibrations, 3 runs (2 atoms): 171 to 225 s each on 16 vCPUs (AMD EPYC).", "a reference gas, relaxed in PBEsol in VASP, with its vibrations, 3 runs (2 atoms): 78 to 195 s each on 16 vCPUs (AMD EPYC).", "a reference gas, relaxed in RPBE in VASP, with its vibrations, 3 runs (2 atoms): 80 to 177 s each on 16 vCPUs (AMD EPYC).", "a reference gas, relaxed in r²SCAN+rVV10 in VASP, with its vibrations, 3 runs (2 atoms): 389 to 766 s each on 16 vCPUs (AMD EPYC).", "single points in r²SCAN and r²SCAN+rVV10 in VASP, with Bader charges by critic2, and r²SCAN's levels on the fine mesh, 10 runs (96 to 97 atoms): 1,524 to 5,521 s each on 32 vCPUs (AMD EPYC, Intel Xeon).", "a PBEsol single point in VASP, on the coarse mesh, 10 runs (96 to 97 atoms): 314 to 618 s each on 16 vCPUs (AMD EPYC, Intel Xeon).", "a RPBE single point in VASP, on the coarse mesh, 10 runs (96 to 97 atoms): 437 to 1,139 s each on 16 vCPUs (AMD EPYC, Intel Xeon).", "a search for forms and paths with the learned potential PET-OMat-S 1.0, which only proposes structures (97 atoms): 927 s on 8 vCPUs (AMD EPYC).", "a search for forms and paths with the learned potential PET-MAD-S 1.6, which only proposes structures (97 atoms): 1,143 s on 8 vCPUs (AMD EPYC).", "the choice of the next runs, with any further paths from the learned potential PET-OMat-S 1.0, 13 runs: 3 to 288 s each on 4 vCPUs (AMD EPYC, Intel Xeon).", "a r²SCAN single point in VASP, to screen a proposed structure, 101 runs (97 atoms): 313 to 935 s each on 16 vCPUs (AMD EPYC, Intel Xeon).", "a r²SCAN relaxation in VASP, with the guest's force constants, 6 runs (97 atoms): 1,141 to 2,097 s each on 32 vCPUs (AMD EPYC, Intel Xeon).", "a r²SCAN search for a saddle in VASP, with the guest's force constants and a descent to its ends, 8 runs (97 atoms): 3,475 to 17,031 s each on 32 vCPUs (AMD EPYC, Intel Xeon).", "PBEsol single points in VASP, with and without spin, 2 runs (97 atoms): 1,077 to 1,371 s each on 16 vCPUs (AMD EPYC, Intel Xeon)."]}